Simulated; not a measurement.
{"film": "amorphous In–Ga–Zn oxide (In:Ga:Zn = 10:1:1)", "defect": "an added O₂ molecule", "series": "O₂ molecules in amorphous In–Ga–Zn oxide (In:Ga:Zn = 10:1:1), from site to site", "method": "Plane-wave PAW DFT in our DFT code, at the one k-point (¼, ¼, ¼) and at the film's own fixed lattice. r²SCAN found the structures, with the middle of a smooth cutoff at 330 eV in the searches and then at 540 eV. HSE06, DD-PBE0 and HISS are single points at those structures, at 510 eV. DD-PBE0 has 1/ε∞ = 0.25 of exact exchange, by the film's calculated ε∞, and HISS is a double range-separated hybrid. An even number of electrons was relaxed without spin, and then tested for a lower magnetic state in r²SCAN, but not in the hybrids. \"HSE06, relaxed\" is no single point, but has each structure converged again in HSE06. At each charge DFT relaxed starting structures about the site. Where a first round of those gave a form of the wanted sort, with an even number of electrons, a learned potential proposed more. The lowest form of that sort was taken, which needn't be the lowest in the cell. Where hops were searched, it then settled, step by step, into any lower minimum that it reaches with its charge kept, either over less than 0.2 eV or, if that minimum is no hop away, by a way no higher than its lowest hop. The film wasn't annealed about it. The two added O stay bonded: as a molecule at 0, a superoxide at −1 and a peroxide at −2. Unlike other even forms, the molecule was relaxed with spin, as a triplet, and has to keep at least 1.4 of its spin of 2 on its own atoms. Two separate added O may lie lower, and so may the charge −4, as two oxide ions. The first starts lay within about 3.5 Å of the chosen O, and were followed wherever they relaxed to. No dispersion correction was added, which would lower a molecule's energy in the film. Its turning and rattling are treated as harmonic vibrations, which is crude in a wide void. A hop moves the defect by over 1.5 Å, or changes which anions are bonded to each other. It keeps its charge all the way, and in r²SCAN has a barrier back of at least 0.15 eV. Ways on which the charge leaves for a band weren't aimed at, and don't count. A hop may only cross the void that it's in, and leaving that can take several times as much, so the lowest doesn't show how mobile it is. It starts beside its cell's widest void, so the barriers to leaving that are probably higher than those between narrower places. Only the triplet's moves to other voids were aimed at, and at most sites only to those in which the molecule has at least 1.6 of its spin. That shuts out narrow voids, and any where it shares its spin with the film's O. A way counts if it keeps 1.4 at every minimum, though it may have less at a saddle. Splitting, or bonding to the film's O as a singlet, may be easier. A hop's barrier is r²SCAN's highest saddle over the start, with no zero-point energy or correction for images. Where it has several, those within 0.1 eV of that one were tested too, and some lower ones, as where its prefactor is large. Its rate adds the waiting time over any of them that lengthens the wait by a quarter or more in some method. An untested one may still be the slowest. A rate is along that one way, and counts no time in any minimum but the start. A hop's end may fall further. A single hop may be undone, so these aren't the activation energies of diffusion. Climbing-image nudged elastic bands (NEBs) ran towards the likeliest neighbouring minima. A saddle was sought at each hump, and any that converged was relaxed down both sides, until saddles, or NEBs with no hump, joined the two ends, or a few rounds had run. The lowest hops found are given, with each sort of end in turn. Rates are from harmonic transition-state theory with quantum modes and no thermal expansion, times Skodje and Truhlar's tunnelling factor for a parabolic barrier. A prefactor is one saddle's rate divided by exp(−barrier/kT), so it includes the zero-point energy, which the barrier leaves out. Every method's rate has r²SCAN's prefactor, in which any other mode within 15 cm⁻¹ of zero counts as 15. The modes are the whole cell's, at the lower cutoff. Structures and charges are r²SCAN's. A way that was still unjoined after a few rounds of NEBs was dropped, unless those put it under every joined hop, in which case more were run. In, Ga and Zn count as bonded to O, F or N within 2.65, 2.35 and 2.5 Å, and to Cl within 0.35 more. Two anions are bonded within 2.1 Å, or 2.3 with Cl. A metal's count of O leaves out an added O₂. Its bond to O is broken or made if it passes that length by 0.15 Å on both sides.", "film's_making": "The film is modelled by 7 cubic, periodic and stoichiometric cells of 177 atoms, with no surface and no hydrogen of their own. A learned potential cooled each from a melt, at 30 K/ps from 1,900 to 700 K, at no pressure. Most compositions were cooled more slowly, but those like this one then tend to crystallise. 1 more of this film's cells was dropped for beginning to crystallise. r²SCAN relaxed the cells to zero pressure, though a cube keeps a shear stress of about 1 GPa, and aged them: it put a vacancy (neutral, and +2) or a proton at each O, or a hydride beside each metal atom, relaxed, undid that and relaxed again, and kept any form that was over 0.04 eV lower with no O–O or metal–metal bond. A wider search can still find lower ones. A sputtered or ALD film isn't made so, and its structure may differ.", "known_errors": "At 14 sites of seven such defects in two compositions, r²SCAN's search was repeated with about twice the starts and paths. Two, of F and Cl in an O's place, found lower starts and hadn't ended. Of the others' 14 lowest barriers, eight stayed within 0.05 eV, and six fell, by 3 to 23%, so a lower hop is often missed. Converged again in cells four times as large, in r²SCAN at the lower cutoff, 13 barriers moved by 0.06 eV (root mean square; 4% of their mean), and one of them by about 20%. Another, which moves 26 atoms, didn't converge there. At the same structures, 94 r²SCAN barriers, none of them O₂'s, differed in VASP by 0.05 eV (root mean square; 4% of their mean), and the oxide ion's by 9%. Against the RPA at the same structures, 131 barriers of F, Cl, N₂ and the oxide ion differed by 8% in r²SCAN, 4% in HSE06, 5% in DD-PBE0 and 14% in HISS (root mean squares, over their mean of 1.3 eV). These defects' prefactors weren't tested, and nor was the harmonic approximation.", "lab_check": "We know of no measured barrier or rate that is surely this defect's, so these values are unchecked.", "cell": {"atoms": "In60 Ga6 Zn6 O105", "side_Å": 13.35, "film's_density_g/cm³": 6.57}, "site": "cell 5, site 114, an O that was chosen beside its cell's widest void", "charges": [{"charge": "0", "start": {"it_is": "a triplet O₂ molecule", "bonds": ["O–O at 1.233 Å"], "its_anions": [{"atom": "O", "its_metals_(and_how_many_O_each_has)": "none", "Bader_charge_e": -0.04, "spin": 0.93}, {"atom": "O", "its_metals_(and_how_many_O_each_has)": "In at 2.43 Å (5 O)", "Bader_charge_e": -0.25, "spin": 0.69}]}, "other_charges'_lowest_forms,_with_electrons_at_the_conduction_edge": {"−1": {"away_Å": 0.5, "over_this_start,_with_that_move_but_no_barrier_eV": {"r²SCAN": -0.23, "HSE06": -0.52, "DD-PBE0": -0.83, "HISS": -1.14, "HSE06, relaxed": -0.55}}, "−2": {"away_Å": 2.3, "over_this_start,_with_that_move_but_no_barrier_eV": {"r²SCAN": -0.14, "HSE06": -0.71, "DD-PBE0": -1.33, "HISS": -1.91, "HSE06, relaxed": -0.77}}}, "search": "12 relaxations at neighbouring places, 11 NEBs and 7 saddles, some of which may be the same", "hops": [{"hop": "O₂ moves to another place", "its_move_Å": 4.28, "saddles_on_the_way": 3, "film's_change": {"furthest_move": "O by 4.37 Å", "move_over_0.5_Å": "3 O and 2 In", "bonds_broken": "3 In–O", "bonds_made": "3 In–O"}, "saddle": {"its_unstable_mode_moves_most": "O", "bonds": ["O–O at 1.233 Å"], "its_anions": [{"atom": "O", "its_metals_(and_how_many_O_each_has)": "In at 2.52 Å (5 O)", "Bader_charge_e": -0.06, "spin": 0.91}, {"atom": "O", "its_metals_(and_how_many_O_each_has)": "In at 2.38 Å (5 O)", "Bader_charge_e": -0.16, "spin": 0.77}], "moving_O's_metals": "In at 2.52 Å (5 O)", "atoms_within_3.5_Å_of_the_moving_O_xyz": "O 0.00 0.00 0.00; O -0.59 -1.01 -0.39; O -1.81 1.50 -0.14; In 2.19 -1.21 0.25; O 2.14 0.27 -1.32; O 0.85 -1.88 1.57; In -2.63 -0.25 0.58; O -0.43 0.31 -2.67; O -1.51 0.07 2.31; O 2.49 0.57 1.35; Ga 0.99 -0.86 -2.60; In -0.96 2.19 -1.89; In 2.51 2.01 -0.16; O 1.94 -2.30 -1.64; O 0.98 3.17 -0.92", "imaginary_wavenumber_cm⁻¹": 59}, "end": {"it_is": "a triplet O₂ molecule", "bonds": ["O–O at 1.229 Å"], "its_anions": [{"atom": "O", "its_metals_(and_how_many_O_each_has)": "In at 2.37 Å (5 O)", "Bader_charge_e": -0.17, "spin": 0.76}, {"atom": "O", "its_metals_(and_how_many_O_each_has)": "In at 2.63 Å (5 O)", "Bader_charge_e": -0.08, "spin": 0.87}]}, "end_over_the_start_eV": {"r²SCAN": 0.2, "HSE06": -0.08, "DD-PBE0": -0.08, "HISS": -0.43, "HSE06, relaxed": -0.08}, "barrier_eV": {"r²SCAN": 0.79, "HSE06": 0.49, "DD-PBE0": 0.49, "HISS": 0.15}, "barrier's_range_across_methods": {"eV": 0.64, "percent_of_their_mean": 133}, "zero-point_change_eV": 0.09, "rates": {"100 °C": {"prefactor_THz": 0.15, "log10_of_the_rate_per_second": {"r²SCAN": 0.5, "HSE06": 4.6, "DD-PBE0": 4.6, "HISS": 9.1}, "range_in_decades": 8.6}, "250 °C": {"prefactor_THz": 0.24, "log10_of_the_rate_per_second": {"r²SCAN": 3.7, "HSE06": 6.7, "DD-PBE0": 6.7, "HISS": 9.9}, "range_in_decades": 6.2}, "400 °C": {"prefactor_THz": 0.29, "log10_of_the_rate_per_second": {"r²SCAN": 5.5, "HSE06": 7.8, "DD-PBE0": 7.8, "HISS": 10.3}, "range_in_decades": 4.8}}, "notes": ["At the saddle, relaxing in HSE06 led to another structure, with a move of 0.7 Å, so that has no value."]}], "notes": ["r²SCAN's search found a way at about 0.23 eV on which its charge or spin doesn't stay in place, and which isn't counted.", "In r²SCAN, HSE06, DD-PBE0, HISS and relaxed HSE06, another charge's lowest form lies under the top of every hop that was found, so it may sooner change its charge in a film that has free electrons. Doing so in place may take more."]}], "note_on_the_runs": "A run of rough relaxations has up to four, with the time of all and the steps of the longest.", "run_times": ["rough r²SCAN relaxations of a search, in our DFT code, 3 runs (179 atoms): 1,259 to 1,779 s each on 8 vCPUs (AMD EPYC 9755).", "rough r²SCAN bands, with their saddles and descents, in our DFT code, 11 runs (179 atoms): 366 to 8,246 s each on 8 vCPUs (AMD EPYC 9755, Intel Xeon, Intel Xeon 6975P-C).", "r²SCAN saddle search and single point, in our DFT code (179 atoms): 772 s on 16 vCPUs (Intel Xeon).", "single points in HSE06, DD-PBE0, HISS, with the search for lower states, in our DFT code, 2 runs (179 atoms): 264 to 270 s each on one H100.", "HSE06 saddle search and single point, in our DFT code (179 atoms): 174 s on one H100.", "r²SCAN relaxation and single point, in our DFT code (179 atoms): 779 s on 16 vCPUs (Intel Xeon).", "HSE06 relaxation and single point, in our DFT code (179 atoms): 86 s on one H100.", "the whole cell's rough r²SCAN force constants, by finite differences, in our DFT code, 4 runs (179 atoms): 402 to 438 s each on one H100.", "single points in r²SCAN, HSE06, DD-PBE0, HISS, with the search for lower states, in our DFT code, 5 runs (179 atoms): 278 to 467 s each on one H100."]}